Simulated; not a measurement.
{"formula": "La3Ir2Cu2Ge4", "space_group": "Immm", "property": "plasma frequency and Fermi velocity", "method": {"name": "r²SCAN", "program": "The DFT code and BoltzTraP2 26.3.1", "known_error": "In our tests on 28 metals, its plasma frequencies missed the measured ones by 13% in the median and were mostly too high, most of all in the magnets Fe and FeSn, at 1.7 and 2.6 times the measured."}, "notes": ["BoltzTraP2 interpolated the bands from 410 irreducible k-points. The sums over the Fermi surface are at 300 K, without spin–orbit coupling. The plasma frequency is Drude's, unscreened. All electrons are taken to have one mean free path λ, which isn't calculated. Correlations that make electrons heavier are left out."], "values": {"plasma_frequency_eV": 3.21, "rms_fermi_velocity_1e5_m_per_s": 3.82, "resistivity_times_mean_free_path_1e-16_ohm_m2": 19.5, "lowest_plasma_frequency_eV": 2.99, "highest_plasma_frequency_eV": 3.54, "resistivity_times_mean_free_path_along_best_axis_1e-16_ohm_m2": 18.8, "resistivity_times_mean_free_path_along_worst_axis_1e-16_ohm_m2": 20.2}, "structure": {"cell": {"a": 4.25, "b": 4.224, "c": 24.878}, "sites": [["La", "2a", 0, 0, 0], ["La", "4j", 0.5, 0, 0.3511], ["Ir", "4i", 0, 0, 0.2493], ["Cu", "4j", 0.5, 0, 0.0967], ["Ge", "4i", 0, 0, 0.4486], ["Ge", "4j", 0.5, 0, 0.1958]], "relaxed_in": "r²SCAN", "starting_structure": "a guess, made by putting other elements into another crystal's structure, and relaxing or resizing it with learned potentials"}, "ground_state": {"method": "r²SCAN", "program": "dft", "energy_above_hull_meV_per_atom": 0, "magnetic_order": "none"}, "notes_on_the_results": {"notes": ["The plasma frequency is 3.54 eV along c, 3.07 along b and 2.99 along a, with a root mean square of 3.21. On their own k-mesh, these sums have 0.55 states per eV and atom at the Fermi level.", "The resistivity times λ is 18.8 × 10⁻¹⁶ Ω m² along c, 19.5 along b and 20.2 along a, with a harmonic mean of 19.5."]}, "run_times": {"this_property": ["r²SCAN single point with band energies, 5 runs (11 atoms, 200 k-points): from 11 s (bands at 75 k-points) to 34 s (bands at 320 k-points) on 16 vCPUs (AMD EPYC), summing to 2.0 min.", "BoltzTraP2, band interpolation and Boltzmann transport, 3 runs (11 atoms): from 3 s (5 bands, 75 irreducible k-points) to 4 s (6 bands, 410 irreducible k-points) on 4 vCPUs (Intel Xeon), summing to 10 s.", "Together these used 32 vCPU-minutes."]}}